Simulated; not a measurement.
{"formula": "Hf6PdSe2", "space_group": "P-62m", "property": "orbital make-up of the electronic states", "method": {"name": "r²SCAN, with Löwdin's projections of the states", "program": "our DFT code", "known_error": "In our tests on 61 crystals, our DFT code and VASP agreed within 0.05 eV on a centre and 1 point on a share nine times in ten, but another choice of orbitals often changes a share by 10 to 60% of itself, and typically moves a centre by 0.1 eV, or by 0.3 for an early metal's d and 0.7 for a metal's p."}, "notes": ["Our DFT code projects the states on free atoms' orbitals, made orthogonal by Löwdin's method, and our own script averages over energy, so counts and shares are approximate.", "A shell's centre is the mean energy of the middle 80% of its filled states, over all its element's atoms, and its marks are the means around their 10% and 90% points. Its count includes its share of the bonds, so a formally empty shell has one too.", "Energies are from the Fermi level, and states are counted down to −12 eV, or −17 for Hf 5d and Se 4p. A shell may have gaps between its marks, so its centre is a mean and needn't be a level. Weight in a distant band can pull a mark far out, and the centre too.", "Densities of states are of both spins, and are converged to about 5%, except beside narrow peaks and in dips. Those at the Fermi level are averaged over about 0.1 eV, so beside a steep edge they take in its tail.", "The rest of the states lies in shells that aren't named, such as most elements' outer s, or in no orbital, as between the atoms. Most metals' empty p shells aren't projected on, so their neighbours' counts and shares take in part of that weight.", "These states are calculated without spin–orbit coupling, which would split Hf 5d and Se 4p."], "structure": {"cell": {"a": 7.453, "c": 3.627}, "sites": [["Hf", "3f", 0.4137, 0, 0], ["Hf", "3g", 0.7435, 0, 0.5], ["Pd", "1a", 0, 0, 0], ["Se", "2d", "1/3", "2/3", 0.5]], "relaxed_in": "r²SCAN", "starting_structure": "a guess, made by putting other elements into a known structure and scaling its cell"}, "values": {"filled_shells": {"Hf 5d": {"electrons_per_atom": 3.1, "centre_eV": -2.3, "lower_mark_eV": -6.4, "upper_mark_eV": -0.4}, "Pd 4d": {"electrons_per_atom": 9.0, "centre_eV": -4.76, "lower_mark_eV": -5.2, "upper_mark_eV": -3.5}, "Se 4p": {"electrons_per_atom": 4.3, "centre_eV": -6.03, "lower_mark_eV": -7.4, "upper_mark_eV": -3.8}}, "states_at_the_fermi_level_per_eV_per_atom": 0.47, "mean_states_per_eV_per_atom_in_ranges_from_the_fermi_level": {"−1.5 to 0 eV": 0.72, "−0.3 to 0 eV": 0.51, "0 to 0.3 eV": 0.51, "0 to 1.5 eV": 0.72}, "shares_at_the_fermi_level_percent": {"Hf 5d": 80, "Pd 4d": 6, "Se 4p": 3, "the rest": 12}, "states_at_the_fermi_level_per_eV_per_atom_of_its_element": {"Hf 5d": 0.56, "Pd 4d": 0.23, "Se 4p": 0.054}}, "ground_state": {"method": "r²SCAN", "program": "our DFT code", "energy_above_hull_meV_per_atom": 156, "magnetic_order": "none"}, "notes_on_the_results": {"notes": ["Within 1.5 eV of the Fermi level the density of states, per eV and atom and averaged over about 0.1 eV, is highest (1.19) at +1.40 eV. Within 1.5 eV of the Fermi level it is lowest (0.46) at −0.05 eV."]}, "run_times": {"this_property": ["Our DFT code, r²SCAN single point with density of states (9 atoms, 360 k-points, 1,800-point k-mesh for the density of states): 24 s on 16 vCPUs (AMD EPYC)."]}}